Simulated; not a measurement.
{"film": "amorphous InGaZnO₄", "defect": "an added O₂ molecule", "series": "O₂ molecules in amorphous InGaZnO₄, from site to site", "method": "Plane-wave PAW DFT in our DFT code, at the one k-point (¼, ¼, ¼) and at the film's own fixed lattice. r²SCAN found the structures, with the middle of a smooth cutoff at 330 eV in the searches and then at 540 eV. HSE06, DD-PBE0 and HISS are single points at those structures, at 510 eV. DD-PBE0 has 1/ε∞ = 0.276 of exact exchange, by the film's calculated ε∞, and HISS is a double range-separated hybrid. An even number of electrons was relaxed without spin, and then tested for a lower magnetic state in r²SCAN, but not in the hybrids. \"HSE06, relaxed\" is no single point, but has each structure converged again in HSE06. At each charge DFT relaxed starting structures about the site. Where a first round of those gave a form of the wanted sort, with an even number of electrons, a learned potential proposed more. The lowest form of that sort was taken, which needn't be the lowest in the cell. Where hops were searched, it then settled, step by step, into any lower minimum that it reaches with its charge kept, either over less than 0.2 eV or, if that minimum is no hop away, by a way no higher than its lowest hop. The film wasn't annealed about it. The two added O stay bonded: as a molecule at 0, a superoxide at −1 and a peroxide at −2. Unlike other even forms, the molecule was relaxed with spin, as a triplet, and has to keep at least 1.4 of its spin of 2 on its own atoms. Two separate added O may lie lower, and so may the charge −4, as two oxide ions. The first starts lay within about 3.5 Å of the chosen O, and were followed wherever they relaxed to. No dispersion correction was added, which would lower a molecule's energy in the film. Its turning and rattling are treated as harmonic vibrations, which is crude in a wide void. A hop moves the defect by over 1.5 Å, or changes which anions are bonded to each other. It keeps its charge all the way, and in r²SCAN has a barrier back of at least 0.15 eV. Ways on which the charge leaves for a band weren't aimed at, and don't count. A hop may only cross the void that it's in, and leaving that can take several times as much, so the lowest doesn't show how mobile it is. It starts beside its cell's widest void, so the barriers to leaving that are probably higher than those between narrower places. Only the triplet's moves to other voids were aimed at, and at most sites only to those in which the molecule has at least 1.6 of its spin. That shuts out narrow voids, and any where it shares its spin with the film's O. A way counts if it keeps 1.4 at every minimum, though it may have less at a saddle. Splitting, or bonding to the film's O as a singlet, may be easier. A hop's barrier is r²SCAN's highest saddle over the start, with no zero-point energy or correction for images. Where it has several, those within 0.1 eV of that one were tested too, and some lower ones, as where its prefactor is large. Its rate adds the waiting time over any of them that lengthens the wait by a quarter or more in some method. An untested one may still be the slowest. A rate is along that one way, and counts no time in any minimum but the start. A hop's end may fall further. A single hop may be undone, so these aren't the activation energies of diffusion. Climbing-image nudged elastic bands (NEBs) ran towards the likeliest neighbouring minima. A saddle was sought at each hump, and any that converged was relaxed down both sides, until saddles, or NEBs with no hump, joined the two ends, or a few rounds had run. The lowest hops found are given, with each sort of end in turn. Rates are from harmonic transition-state theory with quantum modes and no thermal expansion, times Skodje and Truhlar's tunnelling factor for a parabolic barrier. A prefactor is one saddle's rate divided by exp(−barrier/kT), so it includes the zero-point energy, which the barrier leaves out. Every method's rate has r²SCAN's prefactor, in which any other mode within 15 cm⁻¹ of zero counts as 15. The modes are the whole cell's, at the lower cutoff. Structures and charges are r²SCAN's. A way that was still unjoined after a few rounds of NEBs was dropped, unless those put it under every joined hop, in which case more were run. In, Ga and Zn count as bonded to O, F or N within 2.65, 2.35 and 2.5 Å, and to Cl within 0.35 more. Two anions are bonded within 2.1 Å, or 2.3 with Cl. A metal's count of O leaves out an added O₂. Its bond to O is broken or made if it passes that length by 0.15 Å on both sides.", "film's_making": "The film is modelled by 8 cubic, periodic and stoichiometric cells of 168 atoms, with no surface and no hydrogen of their own. A learned potential cooled each from a melt, at 10 K/ps from 1,900 to 700 K, at no pressure. r²SCAN relaxed the cells to zero pressure, though a cube keeps a shear stress of about 1 GPa, and aged them: it put a vacancy (neutral, and +2) or a proton at each O, or a hydride beside each metal atom, relaxed, undid that and relaxed again, and kept any form that was over 0.04 eV lower with no O–O or metal–metal bond. A wider search can still find lower ones. A sputtered or ALD film isn't made so, and its structure may differ.", "known_errors": "At 14 sites of seven such defects in two compositions, r²SCAN's search was repeated with about twice the starts and paths. Two, of F and Cl in an O's place, found lower starts and hadn't ended. Of the others' 14 lowest barriers, eight stayed within 0.05 eV, and six fell, by 3 to 23%, so a lower hop is often missed. Converged again in cells four times as large, in r²SCAN at the lower cutoff, 13 barriers moved by 0.06 eV (root mean square; 4% of their mean), and one of them by about 20%. Another, which moves 26 atoms, didn't converge there. At the same structures, 94 r²SCAN barriers, none of them O₂'s, differed in VASP by 0.05 eV (root mean square; 4% of their mean), and the oxide ion's by 9%. Against the RPA at the same structures, 131 barriers of F, Cl, N₂ and the oxide ion differed by 8% in r²SCAN, 4% in HSE06, 5% in DD-PBE0 and 14% in HISS (root mean squares, over their mean of 1.3 eV). These defects' prefactors weren't tested, and nor was the harmonic approximation.", "lab_check": "We know of no measured barrier or rate that is surely this defect's, so these values are unchecked.", "cell": {"atoms": "In24 Ga24 Zn24 O96", "side_Å": 12.93, "film's_density_g/cm³": 5.84}, "site": "cell 1, site 133, an O that was chosen beside its cell's widest void", "charges": [{"charge": "0", "start": {"it_is": "a triplet O₂ molecule", "bonds": ["O–O at 1.207 Å"], "its_anions": [{"atom": "O", "its_metals_(and_how_many_O_each_has)": "none", "Bader_charge_e": -0.01, "spin": 0.97}, {"atom": "O", "its_metals_(and_how_many_O_each_has)": "none", "Bader_charge_e": -0.05, "spin": 0.95}]}, "other_charges'_lowest_forms,_with_electrons_at_the_conduction_edge": {"−1": {"away_Å": 2.3, "over_this_start,_with_that_move_but_no_barrier_eV": {"r²SCAN": -0.3, "HSE06": -0.37, "DD-PBE0": -0.79, "HISS": -0.86, "HSE06, relaxed": -0.41}}, "−2": {"away_Å": 2.4, "over_this_start,_with_that_move_but_no_barrier_eV": {"r²SCAN": -0.58, "HSE06": -0.77, "DD-PBE0": -1.58, "HISS": -1.67, "HSE06, relaxed": -0.89}}}, "search": "12 relaxations at neighbouring places, 6 NEBs and 4 saddles, some of which may be the same", "hops": [{"hop": "O₂ moves to another place", "its_move_Å": 5.86, "saddles_on_the_way": 2, "film's_change": {"furthest_move": "O by 5.95 Å", "move_over_0.5_Å": "6 O, 2 In, 1 Zn and 1 Ga", "bonds_broken": "3 In–O and 1 Zn–O", "bonds_made": "2 In–O, 1 Ga–O and 2 Zn–O"}, "saddle": {"its_unstable_mode_moves_most": "O", "bonds": ["O–O at 1.230 Å"], "its_anions": [{"atom": "O", "its_metals_(and_how_many_O_each_has)": "In at 2.64 Å (5 O)", "Bader_charge_e": -0.07, "spin": 0.91}, {"atom": "O", "its_metals_(and_how_many_O_each_has)": "In at 2.29 Å (5 O)", "Bader_charge_e": -0.12, "spin": 0.8}], "moving_O's_metals": "In at 2.29 Å (5 O)", "atoms_within_3.5_Å_of_the_moving_O_xyz": "O 0.00 0.00 0.00; O -0.53 1.09 -0.19; In 0.08 0.34 2.26; O 0.23 0.58 -2.33; O -1.92 0.19 1.79; O 2.14 0.70 1.47; O -2.28 -0.92 -1.25; Zn -2.53 -1.18 0.59; Ga -1.57 0.29 -2.50; Ga 1.01 2.17 -2.05; O 0.48 -1.72 2.64; O 0.17 2.45 2.09; In 3.27 0.54 -0.43; O 2.29 2.42 -0.77", "imaginary_wavenumber_cm⁻¹": 108}, "end": {"it_is": "a triplet O₂ molecule", "bonds": ["O–O at 1.220 Å"], "its_anions": [{"atom": "O", "its_metals_(and_how_many_O_each_has)": "Zn at 2.45 Å (4 O), Zn at 2.46 Å (4 O)", "Bader_charge_e": -0.12, "spin": 0.87}, {"atom": "O", "its_metals_(and_how_many_O_each_has)": "In at 2.60 Å (5 O)", "Bader_charge_e": -0.07, "spin": 0.86}]}, "end_over_the_start_eV": {"r²SCAN": 1.85, "HSE06": 1.99, "DD-PBE0": 1.96, "HISS": 1.91}, "barrier_eV": {"r²SCAN": 3.27, "HSE06": 3.34, "DD-PBE0": 3.3, "HISS": 3.22, "HSE06, relaxed": 3.31}, "barrier's_range_across_methods": {"eV": 0.12, "percent_of_their_mean": 4}, "zero-point_change_eV": 0.09, "rates": {"100 °C": {"prefactor_THz": 0.054, "log10_of_the_rate_per_second": {"r²SCAN": -33.5, "HSE06": -34.4, "DD-PBE0": -33.8, "HISS": -32.8, "HSE06, relaxed": -34.0}, "range_in_decades": 1.7}, "250 °C": {"prefactor_THz": 0.08, "log10_of_the_rate_per_second": {"r²SCAN": -20.6, "HSE06": -21.3, "DD-PBE0": -20.9, "HISS": -20.1, "HSE06, relaxed": -21.0}, "range_in_decades": 1.2}, "400 °C": {"prefactor_THz": 0.095, "log10_of_the_rate_per_second": {"r²SCAN": -13.5, "HSE06": -14.1, "DD-PBE0": -13.7, "HISS": -13.1, "HSE06, relaxed": -13.8}, "range_in_decades": 0.9}}, "notes": ["At the end, relaxing in HSE06 led to another structure, with a move of 1.0 Å, so that has no value."]}], "notes": ["In r²SCAN, HSE06, DD-PBE0, HISS and relaxed HSE06, another charge's lowest form lies under the top of every hop that was found, so it may sooner change its charge in a film that has free electrons. Doing so in place may take more."]}], "note_on_the_runs": "A run of rough relaxations has up to four, with the time of all and the steps of the longest.", "run_times": ["rough r²SCAN relaxations of a search, in our DFT code, 3 runs (170 atoms): 1,144 to 1,469 s each on 8 vCPUs (AMD EPYC, Intel Xeon).", "rough r²SCAN bands, with their saddles and descents, in our DFT code, 6 runs (170 atoms): 373 to 7,594 s each on 8 vCPUs (AMD EPYC, Intel Xeon).", "r²SCAN saddle search and single point, in our DFT code (170 atoms): 1,310 s on 16 vCPUs (Intel Xeon).", "single points in HSE06, DD-PBE0, HISS, with the search for lower states, in our DFT code, 2 runs (170 atoms): 301 to 355 s each on one H100.", "HSE06 saddle search and single point, in our DFT code (170 atoms): 143 s on one H100.", "r²SCAN relaxation and single point, in our DFT code (170 atoms): 1,269 s on 16 vCPUs (Intel Xeon).", "HSE06 relaxation and single point, in our DFT code (170 atoms): 94 s on one H100.", "the whole cell's rough r²SCAN force constants, by finite differences, in our DFT code, 2 runs (170 atoms): 369 to 393 s each on one H100."]}